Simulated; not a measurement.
{"material": "P-3m1 SrZn₂P₂(0001) on I4₁/a SrWO₄(101)", "family": "junctions of semiconductors and insulators", "design": {"substrate": "SrWO4", "film": "SrZn2P2", "fit": 1}, "method": "One abrupt interface between two stoichiometric slabs in vacuum, at 0 K, with the film strained to the substrate. Indices are on the axes of each space group's standard setting. Each crystal was relaxed beforehand in r²SCAN+rVV10 in VASP. The learned potential PET-MAD ranked its faces and endings, and with D3 chose the arrangement, and but for magnetic metals and some other magnets set the film's thinning and inner displacements and each slab's far face, which DFT holds as they are. r²SCAN+rVV10 in our DFT code (PAW, 480 eV, dipole correction) relaxed up to 6 Å on each side of the interface, and the same atoms of each slab alone, for up to three pairs of endings. The values are those of the pair with the highest work of separation less the cost of its two cuts, which is the potential's less what the bare slabs gain in DFT. Band edges are those of the unstrained bulk crystals in HSE06, plus any spin–orbit shift from r²SCAN in VASP, lined up by the atoms' potentials in each slab's middle, and followed to the interface along any field there.", "check_against_measurements": {"summary": "The valence offsets were compared with published measurements on 103 pairs, whatever face was measured, and the conduction offsets on 40, many of them derived from measured gaps. They were 0.91 and 0.93 eV off (root mean square). Half of the valence offsets were within 0.38 eV, but 19 missed by over 1 eV, and the worst by 3.9 eV. Sorted afterwards, those with a face that is said to be made neutral by a partly filled plane, or with a warning of a field, did no better than predicting no change, and those with a gap of over 6 eV were about 1.2 eV off. The work and the dipole are unchecked. About a fifth of the library was added after this comparison: most of its magnets, ordered alloys and semimetals, every crystal of over 24 atoms, and those with Pr, Nd or a noble gas.", "properties": {"valence offset": {"bar": "missed, with a mean error in a change of 0.92 eV, against a bar of 0.35 and 1.76 for predicting no change", "least_change_taken_as_resolved": "0.95 eV"}, "conduction offset": {"bar": "missed, with a mean error in a change of 0.70 eV, against a bar of 0.35 and 1.42 for predicting no change", "least_change_taken_as_resolved": "0.95 eV"}}}, "known_limit": "Our DFT code often warns that a k-mesh, which is shifted off Γ, lacks the crystal's symmetry. For 107 bulk crystals with that warning, the HSE06 gaps were within 0.1 eV of VASP's. Its effect on the slabs is untested.", "warnings": ["Nothing tests how far the two crystals would react in time, or whether this interface could be grown. Other faces, endings or oxygen contents can give very different values."], "substrate": {"formula": "SrWO4", "space_group": "I4_1/a", "lattice_lengths_A": [5.406, 5.406, 11.843], "face": "(101)", "cells_in_the_ending": 1, "outer_planes_before_relaxing": "SrO, O at 0.5 Å, O at 0.9 Å, WO at 1.4 Å", "on_the_relaxed_bare_face": "each element's outermost atom lies at a depth of 0.0 Å for O, 0.3 Å for Sr and 1.2 Å for W", "hse06_gap_eV": 5.95, "r2scan_rvv10_gap_without_spin_orbit_coupling_eV": 4.91, "spin_orbit_coupling_included": true, "bare_ionisation_energy_eV": 6.68, "bare_electron_affinity_eV": 0.73}, "film": {"formula": "SrZn2P2", "space_group": "P-3m1", "lattice_lengths_A": [4.068, 4.068, 7.079], "face": "(0001)", "cells_in_the_ending": 1, "outer_planes_before_relaxing": "Zn, P at 0.7 Å, Sr at 2.6 Å", "on_the_relaxed_bare_face": "each element's outermost atom lies at a depth of 0.0 Å for Zn, 0.4 Å for P and 2.4 Å for Sr", "note": "The lattice lengths are the unstrained crystal's, and the bare levels the strained film's.", "hse06_gap_eV": 1.45, "r2scan_rvv10_gap_without_spin_orbit_coupling_eV": 1.05, "spin_orbit_coupling_included": true, "bare_ionisation_energy_eV": 4.92, "bare_electron_affinity_eV": 3.48}, "fit": "5 cells of SrZn₂P₂(0001) on 2 of SrWO₄(101), with [1-100] along [11-1], in 70.4 Å² and 196 atoms; the film is strained by +2.4% and −4.0% in the plane and +0.7% along its normal", "values": {"valence_offset_eV": 3.3, "conduction_offset_eV": -1.21, "work_of_separation_J_per_m2": 0.62, "shortest_distance_across_A": 2.07, "interface_dipole_eV": 1.54, "alignment": "straddling (type I), with the lower conduction edge in SrZn₂P₂ and the higher valence edge in SrZn₂P₂"}, "standard_errors": {}, "definitions": {"valence_offset_eV": "The film's valence edge less the substrate's.", "conduction_offset_eV": "The film's conduction edge less the substrate's.", "work_of_separation_J_per_m2": "The energy to part the interface into two relaxed slabs, with the film still strained.", "shortest_distance_across_A": "The shortest distance between an atom of the substrate and one of the film.", "interface_dipole_eV": "How far joining raises the film's levels against the substrate's, from where a common vacuum level puts them."}, "search": ["the learned potential PET-MAD, with D3's dispersion, relaxed 32 placings, and has a work of separation of 0.68 J/m² for this one", "SrWO₄ ends, before relaxing and in one cell of its face, in SrO, O at 0.5 Å, O at 0.9 Å, WO at 1.4 Å", "SrZn₂P₂ ends, before relaxing and in one cell of its face, in Zn, P at 0.7 Å, Sr at 2.6 Å"], "other_endings": [], "bonding": "shortest distance across 2.07 Å (Zn–O, the film's atom first); contacts within 1.17 times their covalent radii and 0.7 Å of both atoms' shortest: Zn–O 2.8 per nm² at 2.07–2.17 Å, Zn–Sr 2.8 per nm² at 3.05–3.66 Å, P–Sr 4.3 per nm² at 3.27–3.47 Å", "structure": {"cell_A": [[-2.703, 6.509, 0.0], [-8.109, -6.509, 0.0], [0.0, 0.0, 60.48]], "symbols": "Sr O O O W O O W O O O Sr Sr O O O W O O W O O O Sr Sr O O O W O O W O O O Sr Sr O O O W O O W O O O Sr Sr O O O W O O W O O O Sr Sr O O O W O O W O O O Sr Sr O O O W O O W O O O Sr Sr O O O W O O W O O O Sr Zn P Sr P Zn Zn P Sr P Zn Zn P Sr P Zn Zn P Sr P Zn Zn P Sr P Zn Zn P Sr P Zn Zn P Sr P Zn Zn P Sr P Zn Zn P Sr P Zn Zn P Sr P Zn Zn P Sr P Zn Zn P Sr P Zn Zn P Sr P Zn Zn P Sr P Zn Zn P Sr P Zn Zn P Sr P Zn Zn P Sr P Zn Zn P Sr P Zn Zn P Sr P Zn Zn P Sr P Zn", "substrate_atoms": 96, "positions_from_the_learned_potential_A": [[-2.64, 1.38, 7.04], [-6.47, -0.52, 6.75], [-2.05, 3.72, 7.16], [-7.4, -3.79, 7.68], [-2.7, 5.18, 7.92], [-9.43, -0.22, 8.24], [-1.26, 1.23, 9.03], [-8.1, -4.05, 9.28], [-6.23, -1.71, 9.48], [-8.89, -2.62, 10.01], [-4.09, 1.89, 10.36], [-8.11, -0.26, 10.48], [-2.7, 3.59, 11.71], [-1.27, 1.47, 11.82], [-10.04, -0.53, 12.19], [-7.33, -1.43, 12.6], [-8.11, -5.61, 12.94], [-4.13, 2.12, 13.24], [-9.38, -3.02, 13.87], [-8.11, -1.8, 14.17], [-0.78, 0.53, 14.51], [-8.89, -0.37, 14.92], [-6.84, -2.37, 15.29], [-2.7, 2.02, 15.4], [-2.7, 5.83, 16.63], [-9.38, -2.79, 16.74], [-4.63, 1.71, 17.11], [-1.93, 0.82, 17.52], [-8.11, -3.37, 17.86], [-6.84, -2.15, 18.15], [-9.38, -0.77, 18.79], [-2.7, 0.45, 19.09], [-8.89, -3.74, 19.42], [-3.48, 1.88, 19.83], [-6.85, -0.12, 20.21], [-2.71, 4.26, 20.34], [-8.13, -4.94, 21.52], [-9.44, -0.58, 21.74], [-7.34, -2.55, 21.94], [-1.89, 3.02, 22.69], [-8.08, -1.14, 22.76], [-1.45, 0.11, 23.09], [-3.96, 1.47, 23.92], [-2.59, 2.55, 24.26], [-8.78, -1.46, 24.35], [-3.28, 3.93, 25.19], [-1.38, 1.81, 25.35], [-5.57, 0.02, 25.06], [-8.05, 1.38, 7.04], [-1.06, -0.52, 6.75], [-4.75, -2.79, 7.16], [-4.7, 2.72, 7.68], [-5.41, -1.33, 7.92], [-4.02, -0.22, 8.24], [-6.67, 1.23, 9.03], [-5.39, 2.46, 9.28], [-3.53, 4.8, 9.48], [-3.49, -2.62, 10.01], [-6.79, -4.62, 10.36], [-2.7, -0.26, 10.48], [-5.41, -2.92, 11.71], [-6.68, 1.47, 11.82], [-4.63, -0.53, 12.19], [-1.93, -1.43, 12.6], [-5.41, 0.9, 12.94], [-6.84, -4.39, 13.24], [-3.98, -3.02, 13.87], [-2.7, -1.8, 14.17], [-6.18, 0.53, 14.51], [-3.48, -0.37, 14.92], [-4.13, 4.14, 15.29], [-8.11, 2.02, 15.4], [-5.41, -0.67, 16.63], [-3.98, -2.79, 16.74], [-7.33, -4.8, 17.11], [-7.33, 0.82, 17.52], [-5.41, 3.14, 17.86], [-4.13, 4.36, 18.15], [-3.98, -0.77, 18.79], [-8.11, 0.45, 19.09], [-6.18, 2.77, 19.42], [-6.18, -4.63, 19.83], [-1.44, -0.13, 20.21], [-5.41, -2.25, 20.28], [-5.38, 1.6, 21.52], [-4.03, -0.53, 21.67], [-4.61, 3.97, 22.09], [-4.61, -3.5, 22.4], [-2.74, -1.11, 22.78], [-6.88, 0.18, 23.01], [-6.81, -4.94, 23.71], [-5.49, -3.75, 23.93], [-3.49, -1.44, 24.33], [-6.21, -2.25, 24.48], [-7.12, 2.15, 25.25], [-10.73, -0.19, 25.02], [-1.49, 3.46, 53.73], [-8.13, -1.29, 53.36], [-7.23, -3.46, 51.28], [-9.54, -3.01, 49.34], [-8.06, -1.25, 48.66], [-1.45, 3.49, 46.83], [-8.1, -1.27, 46.15], [-7.19, -3.44, 44.18], [-9.53, -3.0, 42.22], [-8.06, -1.25, 41.54], [-1.45, 3.49, 39.7], [-8.1, -1.27, 39.02], [-7.19, -3.44, 37.06], [-9.53, -3.0, 35.09], [-8.06, -1.25, 34.41], [-1.45, 3.49, 32.57], [-8.09, -1.26, 31.9], [-7.13, -3.42, 29.9], [-9.51, -2.88, 28.11], [-8.04, -1.21, 27.51], [-5.28, 2.15, 53.73], [-3.8, 3.91, 53.36], [-2.9, 1.74, 51.28], [-5.21, 2.2, 49.34], [-3.74, 3.96, 48.66], [-5.24, 2.18, 46.83], [-3.77, 3.94, 46.15], [-2.87, 1.77, 44.18], [-5.2, 2.21, 42.22], [-3.74, 3.96, 41.54], [-5.24, 2.18, 39.7], [-3.77, 3.94, 39.02], [-2.87, 1.77, 37.06], [-5.2, 2.21, 35.09], [-3.74, 3.96, 34.41], [-5.24, 2.18, 32.57], [-3.77, 3.95, 31.92], [-2.81, 1.82, 30.0], [-5.12, 2.18, 27.94], [-3.68, 3.93, 27.29], [-2.03, -0.45, 53.73], [-0.56, 1.31, 53.36], [-2.36, 5.65, 51.28], [-1.97, -0.4, 49.34], [-8.6, -5.15, 48.66], [-1.99, -0.42, 46.83], [-8.64, -5.17, 46.15], [-10.43, -0.83, 44.18], [-1.96, -0.4, 42.22], [-8.6, -5.15, 41.54], [-1.99, -0.42, 39.7], [-8.64, -5.17, 39.02], [-10.43, -0.83, 37.06], [-1.96, -0.4, 35.09], [-8.6, -5.15, 34.41], [-1.99, -0.42, 32.57], [-8.62, -5.16, 31.92], [-10.43, -0.77, 29.95], [-1.88, -0.39, 27.94], [-0.66, 1.56, 27.45], [-9.06, 0.85, 53.73], [-4.89, -3.9, 53.36], [-6.69, 0.44, 51.28], [-9.0, 0.9, 49.34], [-4.82, -3.85, 48.66], [-9.02, 0.88, 46.83], [-4.85, -3.87, 46.15], [-6.65, 0.47, 44.18], [-8.99, 0.91, 42.22], [-4.82, -3.85, 41.54], [-9.02, 0.88, 39.7], [-4.85, -3.87, 39.02], [-6.65, 0.47, 37.06], [-8.99, 0.91, 35.09], [-4.82, -3.85, 34.41], [-9.02, 0.88, 32.57], [-4.85, -3.87, 31.89], [-6.65, 0.5, 29.91], [-9.04, 0.94, 27.81], [-7.44, 2.6, 27.23], [-5.82, -1.75, 53.73], [-4.34, 0.01, 53.36], [-3.44, -2.16, 51.28], [-5.75, -1.71, 49.34], [-4.28, 0.05, 48.66], [-5.78, -1.72, 46.83], [-4.31, 0.03, 46.15], [-3.41, -2.14, 44.18], [-5.74, -1.7, 42.22], [-4.28, 0.05, 41.54], [-5.78, -1.72, 39.7], [-4.31, 0.03, 39.02], [-3.41, -2.14, 37.06], [-5.74, -1.7, 35.09], [-4.28, 0.05, 34.41], [-5.78, -1.72, 32.57], [-4.31, 0.03, 31.89], [-3.35, -2.18, 29.91], [-5.68, -1.68, 27.86], [-4.14, 0.05, 27.76]], "relaxed_positions_A": [[-2.64, 1.38, 7.04], [-6.47, -0.52, 6.75], [-2.05, 3.72, 7.16], [-7.4, -3.79, 7.68], [-2.7, 5.18, 7.92], [-9.43, -0.22, 8.24], [-1.26, 1.23, 9.03], [-8.1, -4.05, 9.28], [-6.23, -1.71, 9.48], [-8.89, -2.62, 10.01], [-4.09, 1.89, 10.36], [-8.11, -0.26, 10.48], [-2.7, 3.59, 11.71], [-1.27, 1.47, 11.82], [-10.04, -0.53, 12.19], [-7.33, -1.43, 12.6], [-8.11, -5.61, 12.94], [-4.13, 2.12, 13.24], [-9.38, -3.02, 13.87], [-8.11, -1.8, 14.17], [-0.78, 0.53, 14.51], [-8.89, -0.37, 14.92], [-6.84, -2.37, 15.29], [-2.7, 2.02, 15.4], [-2.7, 5.83, 16.63], [-9.38, -2.79, 16.74], [-4.63, 1.71, 17.11], [-1.93, 0.82, 17.52], [-8.11, -3.37, 17.86], [-6.84, -2.15, 18.15], [-9.38, -0.77, 18.79], [-2.7, 0.45, 19.09], [-8.89, -3.74, 19.42], [-3.48, 1.88, 19.83], [-6.84, -0.12, 20.2], [-2.7, 4.25, 20.37], [-8.13, -4.94, 21.53], [-9.42, -0.57, 21.73], [-7.34, -2.56, 21.94], [-1.89, 3.03, 22.65], [-8.08, -1.15, 22.77], [-1.45, 0.1, 23.07], [-3.97, 1.48, 23.89], [-2.6, 2.57, 24.22], [-8.81, -1.47, 24.35], [-3.3, 3.95, 25.14], [-1.42, 1.82, 25.31], [-5.59, 0.06, 25.07], [-8.05, 1.38, 7.04], [-1.06, -0.52, 6.75], [-4.75, -2.79, 7.16], [-4.7, 2.72, 7.68], [-5.41, -1.33, 7.92], [-4.02, -0.22, 8.24], [-6.67, 1.23, 9.03], [-5.39, 2.46, 9.28], [-3.53, 4.8, 9.48], [-3.49, -2.62, 10.01], [-6.79, -4.62, 10.36], [-2.7, -0.26, 10.48], [-5.41, -2.92, 11.71], [-6.68, 1.47, 11.82], [-4.63, -0.53, 12.19], [-1.93, -1.43, 12.6], [-5.41, 0.9, 12.94], [-6.84, -4.39, 13.24], [-3.98, -3.02, 13.87], [-2.7, -1.8, 14.17], [-6.18, 0.53, 14.51], [-3.48, -0.37, 14.92], [-4.13, 4.14, 15.29], [-8.11, 2.02, 15.4], [-5.41, -0.67, 16.63], [-3.98, -2.79, 16.74], [-7.33, -4.8, 17.11], [-7.33, 0.82, 17.52], [-5.41, 3.14, 17.86], [-4.13, 4.36, 18.15], [-3.98, -0.77, 18.79], [-8.11, 0.45, 19.09], [-6.18, 2.77, 19.42], [-6.18, -4.63, 19.83], [-1.44, -0.14, 20.2], [-5.41, -2.25, 20.3], [-5.39, 1.6, 21.54], [-4.01, -0.53, 21.65], [-4.62, 3.96, 22.08], [-4.62, -3.49, 22.39], [-2.74, -1.11, 22.77], [-6.89, 0.18, 23.01], [-6.81, -4.92, 23.72], [-5.5, -3.72, 23.92], [-3.51, -1.45, 24.31], [-6.24, -2.21, 24.46], [-7.12, 2.19, 25.22], [-10.75, -0.17, 25.03], [-1.47, 3.46, 53.74], [-8.11, -1.29, 53.38], [-7.21, -3.46, 51.3], [-9.52, -3.0, 49.35], [-8.04, -1.25, 48.68], [-1.43, 3.49, 46.84], [-8.08, -1.27, 46.16], [-7.17, -3.43, 44.19], [-9.51, -3.0, 42.23], [-8.04, -1.25, 41.55], [-1.43, 3.49, 39.71], [-8.08, -1.27, 39.03], [-7.17, -3.43, 37.07], [-9.51, -3.0, 35.1], [-8.04, -1.25, 34.42], [-1.43, 3.49, 32.59], [-8.07, -1.26, 31.91], [-7.12, -3.41, 29.92], [-9.51, -2.87, 28.07], [-8.02, -1.21, 27.48], [-5.26, 2.16, 53.74], [-3.78, 3.92, 53.38], [-2.88, 1.75, 51.3], [-5.19, 2.2, 49.35], [-3.72, 3.96, 48.68], [-5.22, 2.19, 46.84], [-3.75, 3.94, 46.16], [-2.85, 1.77, 44.19], [-5.18, 2.21, 42.23], [-3.72, 3.96, 41.55], [-5.22, 2.19, 39.71], [-3.75, 3.94, 39.03], [-2.85, 1.77, 37.07], [-5.18, 2.21, 35.1], [-3.72, 3.96, 34.42], [-5.22, 2.19, 32.59], [-3.75, 3.95, 31.92], [-2.8, 1.83, 30.01], [-5.1, 2.18, 27.9], [-3.67, 3.93, 27.28], [-2.01, -0.45, 53.74], [-0.54, 1.31, 53.38], [-2.34, 5.65, 51.3], [-1.95, -0.4, 49.35], [-8.58, -5.15, 48.68], [-1.97, -0.42, 46.84], [-8.62, -5.17, 46.16], [-10.42, -0.83, 44.19], [-1.94, -0.39, 42.23], [-8.58, -5.15, 41.55], [-1.97, -0.42, 39.71], [-8.62, -5.17, 39.03], [-10.42, -0.83, 37.07], [-1.94, -0.39, 35.1], [-8.58, -5.15, 34.42], [-1.97, -0.42, 32.59], [-8.6, -5.16, 31.92], [-10.41, -0.77, 29.96], [-1.85, -0.39, 27.91], [-0.62, 1.57, 27.46], [-9.04, 0.85, 53.74], [-4.87, -3.9, 53.38], [-6.67, 0.44, 51.3], [-8.98, 0.9, 49.35], [-4.8, -3.85, 48.68], [-9.0, 0.88, 46.84], [-4.83, -3.87, 46.16], [-6.63, 0.47, 44.19], [-8.97, 0.91, 42.23], [-4.8, -3.85, 41.55], [-9.0, 0.88, 39.71], [-4.83, -3.87, 39.03], [-6.63, 0.47, 37.07], [-8.97, 0.91, 35.1], [-4.8, -3.85, 34.42], [-9.0, 0.88, 32.59], [-4.83, -3.87, 31.9], [-6.63, 0.5, 29.93], [-9.02, 0.94, 27.76], [-7.43, 2.62, 27.23], [-5.8, -1.75, 53.74], [-4.33, 0.01, 53.38], [-3.42, -2.16, 51.3], [-5.73, -1.7, 49.35], [-4.26, 0.06, 48.68], [-5.76, -1.72, 46.84], [-4.29, 0.04, 46.16], [-3.39, -2.13, 44.19], [-5.72, -1.7, 42.23], [-4.26, 0.06, 41.55], [-5.76, -1.72, 39.71], [-4.29, 0.04, 39.03], [-3.39, -2.13, 37.07], [-5.72, -1.7, 35.1], [-4.26, 0.06, 34.42], [-5.76, -1.72, 32.59], [-4.29, 0.03, 31.89], [-3.33, -2.17, 29.93], [-5.67, -1.68, 27.83], [-4.11, 0.05, 27.75]], "largest_force_eV_per_A": 0.017}, "run_times": ["structure search with the learned potential PET-MAD and D3 (196 atoms): 407 s on 16 vCPUs (AMD EPYC).", "r²SCAN+rVV10 potentials and edges of a bulk crystal in our DFT code, 2 runs (5 to 12 atoms): 5 to 6 s each on 16 vCPUs (AMD EPYC).", "HSE06 band edges of a bulk crystal in our DFT code, 2 runs (5 to 12 atoms): 10 to 15 s each on 16 vCPUs (Intel Xeon).", "r²SCAN+rVV10 relaxation of a slab in our DFT code, 3 runs (96 to 196 atoms): 73 to 1,696 s each on 16 vCPUs (AMD EPYC, Intel Xeon).", "r²SCAN+rVV10 single point of a slab in our DFT code, 3 runs (96 to 196 atoms): 101 to 457 s each on 16 vCPUs (AMD EPYC, Intel Xeon)."]}